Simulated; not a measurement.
{"formula": "RaYAuSe3", "space_group": "Cmcm", "property": "Bader charges", "method": {"name": "r²SCAN+rVV10, with Bader's analysis of the density", "program": "our DFT code", "known_error": "In our tests on over 100 crystals, our DFT code's and VASP's mean charges of an element differed by 0.01 e in the median, and by about 0.3 e at most, in perchlorates, where our DFT code's match a calculation with all the electrons."}, "notes": ["Sites are numbered by element in the order of the structure's list, and are given only where an element's atoms differ by 0.05 e or more.", "A Bader charge is not an oxidation state: in a salt it's usually smaller, and in an alloy it also counts how the atoms share the space.", "Our own script averages the atoms' charges, and gives any maximum of the density on a bond between two like atoms of a non-metal or metalloid to those atoms.", "The values leave out spin–orbit coupling.", "The remaining notes are on the crystal's structure and ground state.", "Nearly all the compounds of Ra from which the hull is built are copies of like elements' compounds, so a missing competing phase is likelier than usual.", "The gap in r²SCAN+rVV10 is typically 20 to 30% too narrow, by our tests."], "structure": {"cell": {"a": 4.251, "b": 14.385, "c": 10.716}, "sites": [["Ra", "4c", 0, 0.2498, 0.25], ["Y", "4a", 0, 0, 0], ["Au", "4c", 0, 0.5389, 0.25], ["Se", "4c", 0, 0.9264, 0.25], ["Se", "8f", 0, 0.3648, 0.5461]], "relaxed_in": "r²SCAN+rVV10", "starting_structure": "a guess, made by putting other elements into another crystal's structure, with its cell estimated from like compounds, by learned potentials and a fit to DFT's volumes"}, "values": {"mean_charges_e": {"Ra": 1.49, "Y": 1.97, "Au": -0.23, "Se": -1.08}, "charges_of_unlike_sites_e": {"Se1": -1.01, "Se2": -1.11}, "mean_basin_volumes_Å3": {"Ra": 30.0, "Y": 15.1, "Au": 23.7, "Se": 31.7}}, "ground_state": {"method": "r²SCAN+rVV10", "program": "our DFT code", "energy_above_hull_meV_per_atom": 5, "magnetic_order": "none"}, "run_times": {"this_property": ["Our DFT code, r²SCAN+rVV10 single point with Bader charges (12 atoms, 144 k-points): 77 s on 4 vCPUs (Intel Xeon)."]}}